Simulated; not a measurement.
{"formula": "ZrV6Sn6", "space_group": "P6/mmm", "property": "magnetic ordering temperature, exchange couplings and magnons", "method": {"name": "r²SCAN linear response, with a classical Monte Carlo", "program": "The DFT code and UppASD 6.0.2"}, "notes": ["The spins are turned slightly, with all the electrons free to relax, and the energy is mapped on E = −Σ J e·e over pairs of unit vectors, so a positive J favours parallel spins.", "The model leaves out anisotropy, which can hold a collinear order against a small gain.", "The Curie–Weiss temperature is much rougher than an ordering temperature, and can have the wrong sign where couplings compete.", "A coupling's neighbours are the number of such pairs that an atom of its first site has, on average.", "The values leave out spin–orbit coupling."], "caution": "Some of these results are doubtful; see the notes after them.", "structure": {"cell": {"a": 5.461, "c": 9.196}, "sites": [["Zr", "1a", 0, 0, 0], ["V", "6i", 0.5, 0, 0.2469], ["Sn", "2c", "1/3", "2/3", 0], ["Sn", "2d", "1/3", "2/3", 0.5], ["Sn", "2e", 0, 0, 0.3279]], "relaxed_in": "r²SCAN", "starting_structure": "a guess, made by putting other elements into another crystal's structure, and relaxing or resizing it with learned potentials"}, "values": {"curie_temperature_K": null, "mean_field_temperature_K": null, "curie_weiss_temperature_K": -913, "model_keeps_the_order": false, "magnon_bandwidth_meV": null, "mean_spins_with_what_they_induce_μB": {"V": 0.84}, "chief_couplings": [{"pair": "V–V", "distance_Å": 2.73, "neighbours": 4, "spins": "67% opposed", "J_meV": -56.1}, {"pair": "V–V", "distance_Å": 4.54, "neighbours": 1, "spins": "parallel", "J_meV": 13.3}, {"pair": "V–V", "distance_Å": 4.66, "neighbours": 0.667, "spins": "parallel", "J_meV": 23.2}, {"pair": "V–V", "distance_Å": 4.66, "neighbours": 0.333, "spins": "parallel", "J_meV": 14.4}, {"pair": "V–V", "distance_Å": 4.73, "neighbours": 2.67, "spins": "opposed", "J_meV": -3.7}, {"pair": "V–V", "distance_Å": 4.73, "neighbours": 1.33, "spins": "parallel", "J_meV": -0.6}, {"pair": "V–V", "distance_Å": 5.4, "neighbours": 2.67, "spins": "opposed", "J_meV": -5.4}, {"pair": "V–V", "distance_Å": 5.4, "neighbours": 1.33, "spins": "parallel", "J_meV": -3.2}, {"pair": "V–V", "distance_Å": 5.46, "neighbours": 6, "spins": "parallel", "J_meV": {"from": -7.1, "to": 7.3}}, {"pair": "V–V", "distance_Å": 8.19, "neighbours": 1.33, "spins": "parallel", "J_meV": -4.5}, {"pair": "V–V", "distance_Å": 8.19, "neighbours": 2.67, "spins": "opposed", "J_meV": -1.6}]}, "ground_state": {"method": "r²SCAN", "program": "dft", "energy_above_hull_meV_per_atom": 0, "magnetic_order": "ferrimagnetic"}, "notes_on_the_results": {"notes": ["In this calculation it is a metal.", "All of one atom's couplings add up to: V +153 meV. In such a sum each counts as positive where it favours this order. The model fades them out between 12 and 24 Å, and each sum is of the faded ones, though the chief couplings are given whole. Pairs that the crystal's symmetry relates have different couplings in this order, which no Heisenberg model on a rigid lattice would give. The couplings are therefore averaged, and then add up to: V +130 meV. In the model, parallel spins lie 190 meV per spin above this order, with the structure held.", "Cooled in UppASD, the model ends in a spiral or canted state, 29 meV per spin below this order. That gain is 30.8% of the cooled state's energy. In that state the V–V pairs at 2.73 Å that are parallel in this order have a mean cosine of −0.50, and the V–V pairs at 2.73 Å that are opposed in this order have a mean cosine of −0.50. That is for the averaged couplings. With those that were calculated, a small turn lowers this order's energy markedly, so a canted state or another order may lie lower.", "In a classical Monte Carlo (UppASD) the cooled state orders at 334 K, against 727 K in mean field. Since that state isn't the collinear order that was calculated, neither of its temperatures is given as a value. Couplings from small turns may not hold so far from the calculated order, so they suggest only that turning some spins would lower it. Moments this small change their size as they turn, which the model leaves out, so the temperatures may be wrong by a factor of two or more. In a ferrimagnet the Curie–Weiss temperature describes only the susceptibility far above the transition, and says little about the transition itself.", "The response is on a k-mesh of 500 points, with a smearing of 0.1 eV.", "A metal's distant couplings converge slowly. In our test on 142 metals of up to 16 atoms, by the force theorem, a k-mesh 1.5 times as fine, with the couplings faded out by 36 Å, changed the mean-field temperature by a median 1%. It changed those stiffnesses and magnon speeds that we would give as values by a median 3%, and one in ten by over 14%, and it reversed the order's stability against small turns in 9 of the metals.", "The remaining notes are on the crystal's structure and ground state.", "Only some starts reach its moments, and DFT often gives such a metal moments that the real one lacks, so this one's may not be real.", "In its magnetic order, a distortion strains the crystal by up to 0.3%, which is averaged out in the structure that is given."]}, "run_times": {"this_property": ["r²SCAN single point (13 atoms, 75 k-points, spin-polarised, light settings): 15 s on 4 vCPUs (AMD EPYC).", "r²SCAN single point with exchange couplings (13 atoms, 500 k-points, spin-polarised): 17 min on 16 vCPUs (Intel Xeon).", "UppASD, classical Heisenberg Monte Carlo temperature scan with the model's ground state (6 spins and 4,386 couplings per cell, supercells of some thousands of spins): 6.8 min on 4 vCPUs (AMD EPYC).", "Together these used 5.1 vCPU-hours."]}}